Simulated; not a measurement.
{"film": "amorphous In–Ga–Zn oxide (In:Ga:Zn = 2:1:1)", "defect": "one F in place of an O", "series": "F atoms in place of O in amorphous In–Ga–Zn oxide (In:Ga:Zn = 2:1:1), from site to site", "method": "Plane-wave PAW DFT in our DFT code, at the one k-point (¼, ¼, ¼) and at the film's own fixed lattice. r²SCAN found the structures, with the middle of a smooth cutoff at 330 eV in the searches and then at 540 eV. HSE06, DD-PBE0 and HISS are single points at those structures, at 510 eV. DD-PBE0 has 1/ε∞ = 0.267 of exact exchange, by the film's calculated ε∞, and HISS is a double range-separated hybrid. An even number of electrons was relaxed without spin, and then tested for a lower magnetic state in r²SCAN, but not in the hybrids. \"HSE06, relaxed\" is no single point, but has each structure converged again in HSE06. At each charge DFT relaxed starting structures about the site. Where a first round of those gave a form of the wanted sort, with an even number of electrons, a learned potential proposed more. The lowest form of that sort was taken, which needn't be the lowest in the cell. Where hops were searched, it then settled, step by step, into any lower minimum that it reaches with its charge kept, either over less than 0.2 eV or, if that minimum is no hop away, by a way no higher than its lowest hop. The film wasn't annealed about it. At +1 it's the ion F⁻ at the chosen O's site, or within 2.5 Å of it. At −1, r²SCAN searched for a form that traps two further electrons on metals, of which one lies within 4.2 Å of that site or of the ion. Where there is none, or the level (+1/−1) lies over the conduction edge, it's a shallow donor as far as this search shows, and any such trap is at most metastable. Its starts had the ion at or beside its site, so that form and level are for an ion that has had no time to diffuse away. Parting into a neutral vacancy and a distant ion is often lower, and is estimated apart, where both were calculated. That adds the vacancy's formation energy to that of the added ion that is its cell's lowest in r²SCAN, with no interaction or barrier. Charge 0 wasn't searched, since all three traps of one electron that we tested gave it to the band in a larger cell. A hop moves the defect by over 1.5 Å, or changes which anions are bonded to each other. It keeps its charge all the way, and in r²SCAN has a barrier back of at least 0.15 eV. Ways on which the charge leaves for a band weren't aimed at, and don't count. A move of under 2.5 Å counts only if the ion both loses a metal and gains one. Changing places with an O was hardly searched. A hop may only cross the void that it's in, and leaving that can take several times as much, so the lowest doesn't show how mobile it is. Its hops were aimed at places between the film's atoms. Most leave its own site vacant, though an O may move in. Those by way of a second vacancy, which may be far lower, weren't searched. A hop's barrier is r²SCAN's highest saddle over the start, with no zero-point energy or correction for images. Where it has several, those within 0.1 eV of that one were tested too, and some lower ones, as where its prefactor is large. Its rate adds the waiting time over any of them that lengthens the wait by a quarter or more in some method. An untested one may still be the slowest. A rate is along that one way, and counts no time in any minimum but the start. A hop's end may fall further. A single hop may be undone, so these aren't the activation energies of diffusion. Climbing-image nudged elastic bands (NEBs) ran towards the likeliest neighbouring minima. A saddle was sought at each hump, and any that converged was relaxed down both sides, until saddles, or NEBs with no hump, joined the two ends, or a few rounds had run. The lowest hops found are given, with each sort of end in turn. Rates are from harmonic transition-state theory with quantum modes and no thermal expansion, times Skodje and Truhlar's tunnelling factor for a parabolic barrier. A prefactor is one saddle's rate divided by exp(−barrier/kT), so it includes the zero-point energy, which the barrier leaves out. Every method's rate has r²SCAN's prefactor, in which any other mode within 15 cm⁻¹ of zero counts as 15. The modes are the whole cell's, at the lower cutoff. Structures and charges are r²SCAN's. A way that was still unjoined after a few rounds of NEBs was dropped, unless those put it under every joined hop, in which case more were run. In, Ga and Zn count as bonded to O, F or N within 2.65, 2.35 and 2.5 Å, and to Cl within 0.35 more. Two anions are bonded within 2.1 Å, or 2.3 with Cl. A metal's count of O leaves out an added O₂. Its bond to O is broken or made if it passes that length by 0.15 Å on both sides.", "film's_making": "The film is modelled by 8 cubic, periodic and stoichiometric cells of 171 atoms, with no surface and no hydrogen of their own. A learned potential cooled each from a melt, at 10 K/ps from 1,900 to 700 K, at no pressure. r²SCAN relaxed the cells to zero pressure, though a cube keeps a shear stress of about 1 GPa, and aged them: it put a vacancy (neutral, and +2) or a proton at each O, or a hydride beside each metal atom, relaxed, undid that and relaxed again, and kept any form that was over 0.04 eV lower with no O–O or metal–metal bond. A wider search can still find lower ones. A sputtered or ALD film isn't made so, and its structure may differ.", "known_errors": "At 14 sites of seven such defects in two compositions, r²SCAN's search was repeated with about twice the starts and paths. Two, of F and Cl in an O's place, found lower starts and hadn't ended. Of the others' 14 lowest barriers, eight stayed within 0.05 eV, and six fell, by 3 to 23%, so a lower hop is often missed. Converged again in cells four times as large, in r²SCAN at the lower cutoff, 13 barriers moved by 0.06 eV (root mean square; 4% of their mean), and one of them by about 20%. Another, which moves 26 atoms, didn't converge there. At the same structures, 94 r²SCAN barriers, none of them O₂'s, differed in VASP by 0.05 eV (root mean square; 4% of their mean), and the oxide ion's by 9%. Against the RPA at the same structures, 131 barriers of F, Cl, N₂ and the oxide ion differed by 8% in r²SCAN, 4% in HSE06, 5% in DD-PBE0 and 14% in HISS (root mean squares, over their mean of 1.3 eV). These defects' prefactors weren't tested, and nor was the harmonic approximation.", "lab_check": "We know of no measured barrier or rate that is surely this defect's, so these values are unchecked.", "cell": {"atoms": "In36 Ga18 Zn18 O99", "side_Å": 13.0, "film's_density_g/cm³": 6.1}, "site": "cell 4, site 79 (In2Ga), an O that was chosen at random, apart from its cell's others", "charges": [{"charge": "+1", "start": {"it_is": "a fluoride ion", "its_anions": [{"atom": "F", "its_metals_(and_how_many_O_each_has)": "In at 2.14 Å (4 O), In at 2.25 Å (4 O)", "Bader_charge_e": -0.79}]}, "search": "18 relaxations at neighbouring places, 8 NEBs and 7 saddles, some of which may be the same", "hops": [{"hop": "F moves to another place", "its_move_Å": 4.94, "its_metals": {"kept": "none", "lost": "In2", "gained": "InGaZn"}, "from_its_site_at_the_start_and_the_end_Å": [0.2, 4.8], "an_O_ends_within_1_Å_of_where_it_was": false, "saddles_on_the_way": 1, "film's_change": {"furthest_move": "F by 4.94 Å", "move_over_0.5_Å": "1 F and 1 O", "bonds_broken": "1 In–O", "bonds_made": "1 In–O"}, "saddle": {"its_unstable_mode_moves_most": "F", "its_anions": [{"atom": "F", "its_metals_(and_how_many_O_each_has)": "Zn at 2.01 Å (4 O), In at 2.11 Å (5 O)", "Bader_charge_e": -0.81}], "atoms_within_3.5_Å_of_the_moving_F_xyz": "F 0.00 0.00 0.00; Zn -1.06 0.94 -1.43; In 0.56 -1.25 1.61; O 0.20 -0.20 -2.52; O 2.35 -0.98 0.46; O -1.17 2.31 0.14; In 0.44 2.24 1.45; In 2.01 -0.86 -1.61; O 0.08 0.67 2.71; O -1.69 -1.51 1.84", "imaginary_wavenumber_cm⁻¹": 83}, "end": {"it_is": "a fluoride ion", "its_anions": [{"atom": "F", "its_metals_(and_how_many_O_each_has)": "Zn at 2.08 Å (4 O), Ga at 2.19 Å (4 O), In at 2.24 Å (5 O)", "Bader_charge_e": -0.8}]}, "end_over_the_start_eV": {"r²SCAN": 0.97, "HSE06": 0.99, "DD-PBE0": 1.0, "HISS": 1.08, "HSE06, relaxed": 0.98}, "barrier_eV": {"r²SCAN": 1.2, "HSE06": 1.21, "DD-PBE0": 1.21, "HISS": 1.26, "HSE06, relaxed": 1.2}, "barrier's_range_across_methods": {"eV": 0.06, "percent_of_their_mean": 5}, "zero-point_change_eV": 0.0, "rates": {"100 °C": {"prefactor_THz": 4.1, "log10_of_the_rate_per_second": {"r²SCAN": -3.6, "HSE06": -3.7, "DD-PBE0": -3.7, "HISS": -4.4, "HSE06, relaxed": -3.6}, "range_in_decades": 0.8}, "250 °C": {"prefactor_THz": 4.2, "log10_of_the_rate_per_second": {"r²SCAN": 1.1, "HSE06": 1.0, "DD-PBE0": 1.0, "HISS": 0.5, "HSE06, relaxed": 1.1}, "range_in_decades": 0.6}, "400 °C": {"prefactor_THz": 4.3, "log10_of_the_rate_per_second": {"r²SCAN": 3.7, "HSE06": 3.6, "DD-PBE0": 3.6, "HISS": 3.2, "HSE06, relaxed": 3.6}, "range_in_decades": 0.4}}}], "barriers_of_the_other_hops_that_were_found,_in_r²SCAN_at_the_lower_cutoff_eV": [1.71, 2.79], "notes": ["r²SCAN's search also met a minimum 0.19 eV under the start, with the defect 3.6 Å away and 2 of the atoms moved by over 0.5 Å."]}], "note_on_the_runs": "A run of rough relaxations has up to four, with the time of all and the steps of the longest.", "run_times": ["rough r²SCAN relaxations of a search, in our DFT code, 5 runs (171 atoms): 631 to 2,135 s each on 4 vCPUs (AMD EPYC, Intel Xeon).", "rough r²SCAN bands, with their saddles and descents, in our DFT code, 8 runs (171 atoms): 982 to 4,623 s each on 4 vCPUs (AMD EPYC, AMD EPYC 9755, Intel Xeon).", "r²SCAN saddle search and single point, in our DFT code (171 atoms): 465 s on 8 vCPUs (AMD EPYC 9755).", "single points in HSE06, DD-PBE0, HISS, with the search for lower states, in our DFT code, 2 runs (171 atoms): 48 to 69 s each on one H100.", "HSE06 saddle search and single point, in our DFT code (171 atoms): 37 s on one H100.", "r²SCAN relaxation and single point, in our DFT code (171 atoms): 243 s on 8 vCPUs (Intel Xeon).", "HSE06 relaxation and single point, in our DFT code (171 atoms): 30 s on one H100.", "the whole cell's rough r²SCAN force constants, by finite differences, in our DFT code, 2 runs (171 atoms): 211 to 228 s each on one H100."]}